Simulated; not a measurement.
{"formula": "Cs2NbAtBr5", "space_group": "Fmm2", "property": "Bader charges", "method": {"name": "r²SCAN+rVV10, with Bader's analysis of the density", "program": "our DFT code", "known_error": "In our tests on over 100 crystals, our DFT code's and VASP's mean charges of an element differed by 0.01 e in the median, and by about 0.3 e at most, in perchlorates, where our DFT code's match a calculation with all the electrons."}, "notes": ["Sites are numbered by element in the order of the structure's list, and are given only where an element's atoms differ by 0.05 e or more.", "A Bader charge is not an oxidation state: in a salt it's usually smaller, and in an alloy it also counts how the atoms share the space.", "Our own script averages the atoms' charges, and gives any maximum of the density on a bond between two like atoms of a non-metal or metalloid to those atoms.", "The values leave out spin–orbit coupling.", "The remaining notes are on the crystal's structure and ground state.", "Nearly all the compounds of At from which the hull is built are copies of like elements' compounds, so a missing competing phase is likelier than usual.", "Spin–orbit coupling, left out unless a result names it, is strong in At. In our r²SCAN tests it raised four astatides' formation energies by 0.2 eV per At atom, lowered KAtF₄'s by as much, and narrowed the astatides' gaps by up to 0.9 eV.", "Without a U, the gap in r²SCAN+rVV10 of a compound with moments on an open d shell can be several times too narrow.", "r²SCAN+rVV10 can choose the wrong magnetic order, or give one to a crystal that really has none."], "values": {"mean_charges_e": {"Cs": 0.85, "Nb": 1.9, "At": -0.49, "Br": -0.62}, "charges_of_unlike_sites_e": {"Br1": -0.63, "Br2": -0.65, "Br3": -0.59}, "mean_basin_volumes_Å3": {"Cs": 37.9, "Nb": 13.8, "At": 47.3, "Br": 38.1}}, "structure": {"cell": {"a": 10.597, "b": 11.262, "c": 10.985}, "sites": [["Cs", "8b", 0.25, 0.25, 0], ["Nb", "4a", 0, 0, 0.2491], ["At", "4a", 0, 0, 0.5149], ["Br", "4a", 0, 0, 0.012], ["Br", "8c", 0, 0.2317, 0.2502], ["Br", "8d", 0.2401, 0, 0.2556]], "relaxed_in": "r²SCAN+rVV10", "starting_structure": "a guess, made by putting other elements into another crystal's structure, with its cell estimated from like compounds, by learned potentials and a fit to DFT's volumes"}, "ground_state": {"method": "r²SCAN+rVV10", "program": "our DFT code", "energy_above_hull_meV_per_atom": 13, "magnetic_order": "antiferromagnetic"}, "notes_on_the_results": {"notes": ["The remaining notes are on the crystal's structure and ground state.", "The crystal's relaxation began in space group I4mm with 9 atoms in the primitive cell, and didn't keep that symmetry."]}, "run_times": {"this_property": ["Our DFT code, r²SCAN+rVV10 single point with Bader charges (18 atoms, 72 k-points, spin-polarised): 55 s on 16 vCPUs (Intel Xeon)."]}}